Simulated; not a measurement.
{"subject": "Diffusion of the Sc vacancy along the coincidence interface of Al3Sc(111) with Ti-terminated TiN(111)", "series": ["Vacancies, alone or with a guest, diffusing along the coincidence interface of Al3Sc(111) with Ti-terminated TiN(111), in which the moving element changes", "Diffusion of the Sc vacancy along interfaces of Al3Sc (L12), in which the liner or cap changes"], "method": "Plane-wave PAW r²SCAN, at a cutoff of 510 eV, with no spin–orbit coupling, zero-point energy, tunnelling or entropy. The periodic cell has 156 sites and one defect, 10.0 Å from its images. Its size is fixed, as are the atoms at its second interface, 14.3 Å away through the Al3Sc and 9.7 Å on the other side. The perfect crystal's cell has 108 sites, and meshes that are about as dense. A learned potential proposed the defect's forms and the hops between them, some of several atoms at once, from 4.5 Å into the Al3Sc, where heights are negative, to 1.0 Å beyond the interface. An optimiser of ours then relaxed on r²SCAN's forces the forms that might be lowest, and the forms and saddles of the lowest routes, aiming at 0.03 eV/Å, on 4 k-points and with a Gaussian smearing of 0.25 eV. Those runs had no spin. For some lesser hop it found only a path that stays under the route's top, and no saddle. Hops in which atoms pass from site to site in a ring round the cell, or that take an antisite about half its width from the rest of the defect, were left out. Each relaxed hop was traced from end to end, in steps that move no atom by more than about 1 Å, so a short one may have no points but its ends and its top. No frequencies were calculated. Each energy is a single point on 28 k-points, with a search for lower electronic states, extrapolated from a smearing of 0.15 eV. There the program solves a few k-points and interpolates to the rest, and the search's trials take a coarser mesh. The other methods are such single points on r²SCAN's deciding structures, on 28 k-points, scaled to their own volume of Al3Sc: PBEsol (480 eV, lengths × 0.9961) and RPBE (480 eV, lengths × 1.0128). Lengths, charges and moments are r²SCAN's. A route is a chain of hops that carries the defect on without end, at least partly along the named direction, and its migration barrier is its highest point over that defect's lowest form. Either element could hop into the vacancy, making antisites near it (up to three in the search's starts), so the defect is any such group that lacks one Sc atom, and it travels whole. Routes that need a second vacancy are left out. The clean interface has the crystal's composition, and a strongly bound defect may mean that a real one doesn't. Each migration barrier counts from the lowest state in its own cell, so where the interface binds the mover it can have a higher one than the crystal and still carry more.", "known_errors": "In random cases without a gap, a second search, twice as hard and on another potential, changed the easiest direction's value by 0.03 eV on average (2% of the mean value), and by over 0.1 eV in 4 of 32, and the other direction's by 0.02 eV on average (1% of the mean value), and by over 0.1 eV in 3 of 32. In tests, mostly of metals' grain boundaries, a new search in a cell of about twice the area changed the easiest direction's value by 0.15 eV on average (8% of the mean value), and by over 0.1 eV in 7 of 12, and the other direction's by 0.13 eV on average (6% of the mean value), and by over 0.1 eV in 3 of 11. One ordered boundary or interface at 0 K isn't a real one, which is more disordered and has many routes. ", "lab_check": "This sort missed its lab check, of activation energies along wires' interfaces. Differences between liners or caps were off by 0.39 eV, or 128% of their measured size. Real liners and caps are often amorphous, and ours are crystals.", "clean_interface": {"method": "r²SCAN", "surface_cells_of_wire_and_partner": [1, 4], "angle_between_their_shortest_lattice_vectors_deg": 0.0, "wire_strain_percent": 0, "partner_principal_strains_percent": [-3.4, -3.4], "wire_thickness_A": 14.3, "partner_thickness_A": 9.7, "wire_atoms_in_a_full_layer": 12, "wire_atoms_added_at_the_interface": 0, "wires_outer_layers": [{"atoms": 12, "spacing_from_the_partners_first_layer_A": 2.33}], "pairs_across_the_interface": {"Al-N": {"shortest_A": 3.82}, "Al-Ti": {"shortest_A": 2.82, "within_3.37_A": {"pairs_per_nm2": 31.1, "mean_A": 2.82}}, "Sc-N": {"shortest_A": 4.02}, "Sc-Ti": {"shortest_A": 3.0, "within_3.96_A": {"pairs_per_nm2": 10.4, "mean_A": 3.0}}}, "work_of_separation_J_m2": 3.97, "work_of_parting_one_layer_within_the_wire_J_m2": 2.72, "found_by": "learned potentials' searches over translations and the number of the wire's formula units, with the lowest forms relaxed in r²SCAN. The orientation and termination were chosen, and the interface was kept sharp."}, "in_the_perfect_crystal": [{"defect": "the Sc vacancy", "searched": {"PET-MAD": {"starts": 95, "forms": 62, "paths": 66}, "r²SCAN": {"forms": 9, "paths": 3}}, "forms": [{"form": "A", "emptiest_Sc_site_before_it_was_emptied": {"neighbours_A": {"Al": [2.89, 2.89, 2.89, 2.89, 2.89, 2.89, 2.89, 2.89, 2.89, 2.89, 2.89, 2.89]}, "next_atom_beyond_those_A": 4.09, "Voronoi_volume_A3": 17.1}, "nearest_atom_to_that_site_now_A": 2.82, "over_the_lowest_form_eV": {"r²SCAN": 0.0}}, {"form": "B", "antisites": ["Al on Sc, 2.9 Å from the empty site"], "element_of_the_empty_site": "Al", "emptiest_Al_site_before_it_was_emptied": {"neighbours_A": {"Al": [2.89, 2.89, 2.89, 2.89, 2.89, 2.89, 2.89, 2.89], "Sc": [2.89, 2.89, 2.89, 2.89]}, "next_atom_beyond_those_A": 4.09, "Voronoi_volume_A3": 17.1}, "nearest_atom_to_that_site_now_A": 2.63, "over_the_lowest_form_eV": {"r²SCAN": 1.62}}, {"form": "C", "antisites": ["Al on Sc, 5.0 Å from the empty site"], "element_of_the_empty_site": "Al", "emptiest_Al_site_before_it_was_emptied": {"neighbours_A": {"Al": [2.89, 2.89, 2.89, 2.89, 2.89, 2.89, 2.89, 2.89], "Sc": [2.89, 2.89, 2.89, 2.89]}, "next_atom_beyond_those_A": 4.09, "Voronoi_volume_A3": 17.1}, "nearest_atom_to_that_site_now_A": 2.86, "over_the_lowest_form_eV": {"r²SCAN": 1.8}}, {"form": "D", "antisites": ["Al on Sc, 4.1 Å from the empty site", "Sc on Al, 2.9 Å from the empty site"], "element_of_the_empty_site": "Sc", "emptiest_Sc_site_before_it_was_emptied": {"neighbours_A": {"Al": [2.89, 2.89, 2.89, 2.89, 2.89, 2.89, 2.89, 2.89, 2.89, 2.89, 2.89, 2.89]}, "next_atom_beyond_those_A": 4.09, "Voronoi_volume_A3": 17.1}, "nearest_atom_to_that_site_now_A": 2.64, "over_the_lowest_form_eV": {"r²SCAN": 2.86}}, {"form": "E", "antisites": ["Al on Sc, 4.1 Å from the empty site", "Sc on Al, 5.0 Å from the empty site"], "element_of_the_empty_site": "Sc", "emptiest_Sc_site_before_it_was_emptied": {"neighbours_A": {"Al": [2.89, 2.89, 2.89, 2.89, 2.89, 2.89, 2.89, 2.89, 2.89, 2.89, 2.89, 2.89]}, "next_atom_beyond_those_A": 4.09, "Voronoi_volume_A3": 17.1}, "nearest_atom_to_that_site_now_A": 2.8, "over_the_lowest_form_eV": {"r²SCAN": 2.98}}, {"form": "F", "antisites": ["Al on Sc, 5.8 Å from the empty site", "Sc on Al, 2.9 Å from the empty site"], "element_of_the_empty_site": "Sc", "emptiest_Sc_site_before_it_was_emptied": {"neighbours_A": {"Al": [2.89, 2.89, 2.89, 2.89, 2.89, 2.89, 2.89, 2.89, 2.89, 2.89, 2.89, 2.89]}, "next_atom_beyond_those_A": 4.09, "Voronoi_volume_A3": 17.1}, "nearest_atom_to_that_site_now_A": 2.76, "over_the_lowest_form_eV": {"r²SCAN": 3.02}}, {"form": "G", "antisites": ["Al on Sc, 5.8 Å from the empty site", "Sc on Al, 5.0 Å from the empty site"], "element_of_the_empty_site": "Sc", "emptiest_Sc_site_before_it_was_emptied": {"neighbours_A": {"Al": [2.89, 2.89, 2.89, 2.89, 2.89, 2.89, 2.89, 2.89, 2.89, 2.89, 2.89, 2.89]}, "next_atom_beyond_those_A": 4.09, "Voronoi_volume_A3": 17.1}, "nearest_atom_to_that_site_now_A": 2.8, "over_the_lowest_form_eV": {"r²SCAN": 3.03}}, {"form": "H", "antisites": ["Al on Sc, 4.1 Å from the empty site", "Sc on Al, 2.9 Å from the empty site"], "element_of_the_empty_site": "Sc", "emptiest_Sc_site_before_it_was_emptied": {"neighbours_A": {"Al": [2.89, 2.89, 2.89, 2.89, 2.89, 2.89, 2.89, 2.89, 2.89, 2.89, 2.89, 2.89]}, "next_atom_beyond_those_A": 4.09, "Voronoi_volume_A3": 17.1}, "nearest_atom_to_that_site_now_A": 2.55, "over_the_lowest_form_eV": {"r²SCAN": 3.15}}, {"form": "I", "antisites": ["Al on Sc, 2.9 Å from the empty site", "Al on Sc, 2.9 Å from the empty site", "Sc on Al, 4.1 Å from the empty site"], "element_of_the_empty_site": "Al", "emptiest_Al_site_before_it_was_emptied": {"neighbours_A": {"Al": [2.89, 2.89, 2.89, 2.89, 2.89, 2.89, 2.89, 2.89], "Sc": [2.89, 2.89, 2.89, 2.89]}, "next_atom_beyond_those_A": 4.09, "Voronoi_volume_A3": 17.1}, "nearest_atom_to_that_site_now_A": 2.54, "over_the_lowest_form_eV": {"r²SCAN": 3.81}}], "main_hops": [{"hop": 1, "between_forms": ["A", "B"], "atoms_that_move_A": [["Al", 2.56]], "Al_at_the_top": {"neighbours_A": {"Al": [2.62, 2.62, 2.62, 2.62, 2.92, 2.92]}, "next_atom_beyond_those_A": 3.34, "Voronoi_volume_A3": 20.1}, "top_over_its_two_ends_eV": {"r²SCAN": [1.69, 0.07]}, "top_over_the_lowest_form_eV": {"r²SCAN": 1.69}}, {"hop": 2, "between_forms": ["D", "B"], "atoms_that_move_A": [["Sc", 2.65]], "Sc_at_the_top": {"neighbours_A": {"Al": [2.69, 2.69, 2.72, 2.72, 2.99, 3.11, 3.22], "Sc": [3.3]}, "next_atom_beyond_those_A": 3.64, "Voronoi_volume_A3": 21.7, "Bader_charge_e": 1.27}, "top_over_its_two_ends_eV": {"r²SCAN": [0.47, 1.71]}, "top_over_the_lowest_form_eV": {"r²SCAN": 3.33}}, {"hop": 3, "between_forms": ["I", "D"], "atoms_that_move_A": [["Al", 2.39]], "Al_at_the_top": {"neighbours_A": {"Al": [2.61, 2.62, 2.64, 2.64, 2.93, 3.19], "Sc": [2.89]}, "next_atom_beyond_those_A": 3.32, "Voronoi_volume_A3": 20.2}, "top_over_its_two_ends_eV": {"r²SCAN": [0.07, 1.02]}, "top_over_the_lowest_form_eV": {"r²SCAN": 3.88}}], "lowest_route_in_any_direction": {"hops_in_a_repeat": 6, "repeat_A": 4.09, "highest_hop": 3, "migration_barrier_eV": {"r²SCAN": 3.88, "PBEsol": 3.52, "RPBE": 3.23}}}], "at_the_interface": [{"defect": "the Sc vacancy", "searched": {"PET-MAD": {"starts": 334, "forms": 256, "paths": 519}, "r²SCAN": {"forms": 14, "paths": 7, "further_tops_looked_at": 4}}, "forms": [{"form": "A", "emptiest_Sc_site_before_it_was_emptied": {"height_A": -1.31, "neighbours_A": {"Al": [2.83, 2.83, 2.83, 2.9, 2.9, 2.9, 2.9, 2.9, 2.9], "Ti": [3.0, 3.0, 3.0]}, "next_atom_beyond_those_A": 4.02, "Voronoi_volume_A3": 17.4}, "nearest_atom_to_that_site_now_A": 2.67, "over_the_lowest_form_eV": {"r²SCAN": 0.0}}, {"form": "B", "antisites": ["Al on Sc, 2.8 Å from the empty site"], "element_of_the_empty_site": "Al", "emptiest_Al_site_before_it_was_emptied": {"height_A": -3.58, "neighbours_A": {"Sc": [2.83, 2.87, 2.89, 2.89], "Al": [2.85, 2.85, 2.91, 2.91, 2.93, 2.93, 2.96, 2.96]}, "next_atom_beyond_those_A": 4.08, "Voronoi_volume_A3": 17.2}, "nearest_atom_to_that_site_now_A": 2.78, "over_the_lowest_form_eV": {"r²SCAN": 0.08}}, {"form": "C", "emptiest_Sc_site_before_it_was_emptied": {"height_A": -3.57, "neighbours_A": {"Al": [2.89, 2.89, 2.89, 2.89, 2.89, 2.89, 2.91, 2.91, 2.91, 3.0, 3.0, 3.0]}, "next_atom_beyond_those_A": 4.03, "Voronoi_volume_A3": 17.6}, "nearest_atom_to_that_site_now_A": 2.8, "over_the_lowest_form_eV": {"r²SCAN": 0.14}}, {"form": "D", "antisites": ["Al on Sc, 5.0 Å from the empty site"], "element_of_the_empty_site": "Al", "emptiest_Al_site_before_it_was_emptied": {"height_A": -3.58, "neighbours_A": {"Sc": [2.83, 2.87, 2.89, 2.89], "Al": [2.85, 2.85, 2.91, 2.91, 2.93, 2.93, 2.96, 2.96]}, "next_atom_beyond_those_A": 4.08, "Voronoi_volume_A3": 17.2}, "nearest_atom_to_that_site_now_A": 2.74, "over_the_lowest_form_eV": {"r²SCAN": 0.18}}, {"form": "E", "antisites": ["Al on Sc, 2.9 Å from the empty site"], "element_of_the_empty_site": "Al", "emptiest_Al_site_before_it_was_emptied": {"height_A": -1.12, "neighbours_A": {"Al": [2.8, 2.8, 2.96, 2.96, 2.98, 2.98], "Ti": [2.82, 2.82, 2.82], "Sc": [2.9, 2.9, 3.0]}, "next_atom_beyond_those_A": 3.82, "Voronoi_volume_A3": 17.1}, "nearest_atom_to_that_site_now_A": 2.72, "over_the_lowest_form_eV": {"r²SCAN": 0.83}}, {"form": "F", "antisites": ["Al on Sc, 5.0 Å from the empty site"], "element_of_the_empty_site": "Al", "emptiest_Al_site_before_it_was_emptied": {"height_A": -1.12, "neighbours_A": {"Al": [2.8, 2.8, 2.96, 2.96, 2.98, 2.98], "Ti": [2.82, 2.82, 2.82], "Sc": [2.9, 2.9, 3.0]}, "next_atom_beyond_those_A": 3.82, "Voronoi_volume_A3": 17.1}, "nearest_atom_to_that_site_now_A": 2.82, "over_the_lowest_form_eV": {"r²SCAN": 0.98}}, {"form": "G", "antisites": ["Al on Sc, 2.8 Å from the empty site", "Al on Sc, 5.0 Å from the empty site", "Sc on Al, 2.9 Å from the empty site"], "element_of_the_empty_site": "Al", "emptiest_Al_site_before_it_was_emptied": {"height_A": -3.58, "neighbours_A": {"Sc": [2.83, 2.87, 2.89, 2.89], "Al": [2.85, 2.85, 2.91, 2.91, 2.93, 2.93, 2.96, 2.96]}, "next_atom_beyond_those_A": 4.08, "Voronoi_volume_A3": 17.2}, "nearest_atom_to_that_site_now_A": 2.56, "over_the_lowest_form_eV": {"r²SCAN": 1.17}}, {"form": "H", "antisites": ["Al on Sc, 2.8 Å from the empty site", "Al on Sc, 5.0 Å from the empty site", "Sc on Al, 5.8 Å from the empty site"], "element_of_the_empty_site": "Al", "emptiest_Al_site_before_it_was_emptied": {"height_A": -3.58, "neighbours_A": {"Sc": [2.83, 2.87, 2.89, 2.89], "Al": [2.85, 2.85, 2.91, 2.91, 2.93, 2.93, 2.96, 2.96]}, "next_atom_beyond_those_A": 4.08, "Voronoi_volume_A3": 17.2}, "nearest_atom_to_that_site_now_A": 2.8, "over_the_lowest_form_eV": {"r²SCAN": 1.21}}, {"form": "I", "antisites": ["Al on Sc, 5.8 Å from the empty site", "Sc on Al, 5.0 Å from the empty site"], "element_of_the_empty_site": "Sc", "emptiest_Sc_site_before_it_was_emptied": {"height_A": -1.31, "neighbours_A": {"Al": [2.83, 2.83, 2.83, 2.9, 2.9, 2.9, 2.9, 2.9, 2.9], "Ti": [3.0, 3.0, 3.0]}, "next_atom_beyond_those_A": 4.02, "Voronoi_volume_A3": 17.4}, "nearest_atom_to_that_site_now_A": 2.65, "over_the_lowest_form_eV": {"r²SCAN": 1.25}}, {"form": "J", "antisites": ["Al on Sc, 2.8 Å from the empty site", "Al on Sc, 5.0 Å from the empty site", "Sc on Al, 5.0 Å from the empty site"], "element_of_the_empty_site": "Al", "emptiest_Al_site_before_it_was_emptied": {"height_A": -3.58, "neighbours_A": {"Sc": [2.83, 2.87, 2.89, 2.89], "Al": [2.85, 2.85, 2.91, 2.91, 2.93, 2.93, 2.96, 2.96]}, "next_atom_beyond_those_A": 4.08, "Voronoi_volume_A3": 17.2}, "nearest_atom_to_that_site_now_A": 2.8, "over_the_lowest_form_eV": {"r²SCAN": 1.33}}, {"form": "K", "antisites": ["Al on Sc, 2.8 Å from the empty site", "Al on Sc, 5.0 Å from the empty site", "Sc on Al, 2.9 Å from the empty site"], "element_of_the_empty_site": "Al", "emptiest_Al_site_before_it_was_emptied": {"height_A": -3.58, "neighbours_A": {"Sc": [2.83, 2.87, 2.89, 2.89], "Al": [2.85, 2.85, 2.91, 2.91, 2.93, 2.93, 2.96, 2.96]}, "next_atom_beyond_those_A": 4.08, "Voronoi_volume_A3": 17.2}, "nearest_atom_to_that_site_now_A": 2.67, "over_the_lowest_form_eV": {"r²SCAN": 1.47}}, {"form": "L", "antisites": ["Al on Sc, 2.8 Å from the empty site", "Al on Sc, 5.0 Å from the empty site", "Sc on Al, 4.2 Å from the empty site"], "element_of_the_empty_site": "Al", "emptiest_Al_site_before_it_was_emptied": {"height_A": -3.58, "neighbours_A": {"Sc": [2.83, 2.87, 2.89, 2.89], "Al": [2.85, 2.85, 2.91, 2.91, 2.93, 2.93, 2.96, 2.96]}, "next_atom_beyond_those_A": 4.08, "Voronoi_volume_A3": 17.2}, "nearest_atom_to_that_site_now_A": 2.82, "over_the_lowest_form_eV": {"r²SCAN": 1.6}}, {"form": "M", "antisites": ["Al on Sc, 5.8 Å from the empty site", "Sc on Al, 2.9 Å from the empty site"], "element_of_the_empty_site": "Sc", "emptiest_Sc_site_before_it_was_emptied": {"height_A": -1.31, "neighbours_A": {"Al": [2.83, 2.83, 2.83, 2.9, 2.9, 2.9, 2.9, 2.9, 2.9], "Ti": [3.0, 3.0, 3.0]}, "next_atom_beyond_those_A": 4.02, "Voronoi_volume_A3": 17.4}, "nearest_atom_to_that_site_now_A": 2.6, "over_the_lowest_form_eV": {"r²SCAN": 1.7}}], "main_hops": [{"hop": 1, "between_forms": ["I", "J"], "atoms_that_move_A": [["Al", 2.74]], "Al_at_the_top": {"height_A": -2.21, "neighbours_A": {"Al": [2.58, 2.59, 2.64, 2.67]}, "next_atom_beyond_those_A": 3.07, "Voronoi_volume_A3": 21.1}, "top_over_its_two_ends_eV": {"r²SCAN": [0.96, 0.89]}, "top_over_the_lowest_form_eV": {"r²SCAN": 2.21}}, {"hop": 2, "between_forms": ["M", "E"], "atoms_that_move_A": [["Sc", 2.71]], "Sc_at_the_top": {"height_A": -1.23, "neighbours_A": {"Al": [2.65, 2.7, 2.75], "Ti": [2.69]}, "next_atom_beyond_those_A": 3.12, "Voronoi_volume_A3": 21.7}, "top_over_its_two_ends_eV": {"r²SCAN": [0.55, 1.42]}, "top_over_the_lowest_form_eV": {"r²SCAN": 2.25}}, {"hop": 3, "between_forms": ["J", "K"], "atoms_that_move_A": [["Al", 2.83]], "Al_at_the_top": {"height_A": -3.58, "neighbours_A": {"Al": [2.59, 2.64, 2.67], "Sc": [2.72]}, "next_atom_beyond_those_A": 3.14, "Voronoi_volume_A3": 21.9}, "top_over_its_two_ends_eV": {"r²SCAN": [1.01, 0.87]}, "top_over_the_lowest_form_eV": {"r²SCAN": 2.33}}, {"hop": 4, "between_forms": ["M", "L"], "atoms_that_move_A": [["Al", 2.67]], "Al_at_the_top": {"height_A": -2.28, "neighbours_A": {"Al": [2.6, 2.61, 2.65, 2.66]}, "next_atom_beyond_those_A": 3.07, "Voronoi_volume_A3": 21.4}, "top_over_its_two_ends_eV": {"r²SCAN": [0.73, 0.83]}, "top_over_the_lowest_form_eV": {"r²SCAN": 2.44}}], "lowest_route_along_[10-1]": {"hops_in_a_repeat": 15, "repeat_A": {"[10-1]": 2.89, "[-12-1]": 5.0}, "highest_hop": 4, "migration_barrier_eV": {"r²SCAN": 2.44, "PBEsol": 2.24, "RPBE": 2.11}}, "lowest_route_along_[-12-1]": {"hops_in_a_repeat": 15, "repeat_A": {"[10-1]": 2.89, "[-12-1]": 5.0}, "highest_hop": 4, "migration_barrier_eV": {"r²SCAN": 2.44, "PBEsol": 2.24, "RPBE": 2.11}}}], "result": {"in the perfect crystal": {"migration_barrier_eV": {"r²SCAN": 3.88, "PBEsol": 3.52, "RPBE": 3.23}}, "along [10-1]": {"migration_barrier_eV": {"r²SCAN": 2.44, "PBEsol": 2.24, "RPBE": 2.11}}, "along [-12-1]": {"migration_barrier_eV": {"r²SCAN": 2.44, "PBEsol": 2.24, "RPBE": 2.11}}, "segregation_energy_eV_negative_if_bound": {"r²SCAN": 0.11, "PBEsol": 0.07, "RPBE": 0.14}, "easiest_top_over_the_lowest_state_in_the_perfect_crystal_eV": {"r²SCAN": 2.55, "PBEsol": 2.32, "RPBE": 2.25}, "easiest_direction_less_the_perfect_crystal_eV": {"r²SCAN": -1.44, "PBEsol": -1.28, "RPBE": -1.12}, "agreement": "The methods agree on the sign. In r²SCAN, PBEsol and RPBE the migration barrier is lower along the interface. They span 0.32 eV, or 22% of the largest.", "with_the_segregation_energy_counted": {"about": "That difference plus the segregation energy is the change in the activation energy of the flux that this defect carries, while it's dilute and in equilibrium with the perfect crystal. A strongly bound one soon fills its sites, and then gains less. Another defect may carry more.", "easiest_direction_less_the_perfect_crystal_eV": {"r²SCAN": -1.32, "PBEsol": -1.2, "RPBE": -0.98}, "agreement": "The methods agree on the sign. In r²SCAN, PBEsol and RPBE that flux has a lower activation energy along the interface. They span 0.34 eV, or 26% of the largest."}, "log10_rates": {"about": "The common logarithm of (kT/h) exp(−E/kT), per second, with that migration barrier as E. The prefactor is assumed, and entropies and correlation are left out, so it may be off by a few powers of ten. It's for a defect that is already there.", "at_100_C": {"easiest direction": {"r²SCAN": -20.1, "PBEsol": -17.4, "RPBE": -15.6, "spread": 4.5}, "perfect crystal": {"r²SCAN": -39.5, "PBEsol": -34.7, "RPBE": -30.7, "spread": 8.8}}, "at_400_C": {"easiest direction": {"r²SCAN": -5.1, "PBEsol": -3.6, "RPBE": -2.7, "spread": 2.4}, "perfect crystal": {"r²SCAN": -15.9, "PBEsol": -13.2, "RPBE": -11.0, "spread": 4.9}}}}, "structures": {"of": "the Sc vacancy, at the interface, relaxed in r²SCAN", "cell_A": [[8.6688, 5.0049, 0.0], [-8.6688, 5.0049, 0.0], [0.0, 0.0, 23.9776]], "interface_at_z_A": 11.99, "symbols": "Al Al Al N N N N Ti Ti Ti Ti Al Al Al N N N N Ti Ti Ti Ti Al Al Al N N N N Ti Ti Ti Ti Sc Sc Sc Al Al Al Al Al Al Al Al Al Al Al Al Al Al Al Ti Ti Ti Ti N N N N Ti Ti Ti Ti N N N N Ti Ti Ti Ti Al Al Al Al Al Al Al Al Al Al Al Al Al Al Al Ti Ti Ti Ti N N N N Ti Ti Ti Ti N N N N Ti Ti Ti Ti Al Al Al Al Al Al Al Al Al Al Al Al Al Al Al Ti Ti Ti Ti N N N N Ti Ti Ti Ti N N N N Ti Ti Ti Ti Sc Sc Sc Sc Sc Sc Sc Sc Sc Sc Sc Sc Sc Sc", "lowest_form_A": [[0.05, 1.64, 22.81], [-1.45, 4.23, 22.81], [2.84, 1.64, 22.81], [1.44, 0.84, 19.34], [2.9, 3.34, 19.35], [4.33, 0.85, 19.35], [-0.01, 3.34, 19.35], [0.01, 0.01, 20.51], [1.44, 2.5, 20.51], [2.88, 0.01, 20.51], [-1.45, 2.51, 20.58], [-2.84, 6.65, 22.81], [-4.34, 9.23, 22.81], [-0.05, 6.65, 22.81], [-1.45, 5.84, 19.34], [0.01, 8.34, 19.35], [1.44, 5.85, 19.35], [-2.9, 8.34, 19.35], [-2.88, 5.01, 20.51], [-1.45, 7.5, 20.51], [-0.01, 5.01, 20.51], [-4.34, 7.51, 20.58], [2.94, 6.65, 22.81], [1.44, 9.23, 22.81], [5.73, 6.65, 22.81], [4.33, 5.84, 19.34], [5.79, 8.34, 19.35], [7.22, 5.85, 19.35], [2.88, 8.34, 19.35], [2.9, 5.01, 20.51], [4.33, 7.5, 20.51], [5.77, 5.01, 20.51], [1.44, 7.51, 20.58], [1.44, 4.17, 23.0], [-1.45, 9.18, 23.0], [4.33, 9.18, 23.0], [2.87, 0.01, 1.31], [1.44, 2.48, 1.31], [0.02, 0.01, 1.31], [2.89, 3.34, 3.69], [4.33, 0.84, 3.69], [-0.0, 3.34, 3.69], [-0.0, 1.68, 6.08], [-1.45, 4.17, 6.04], [2.89, 1.68, 6.07], [0.02, 4.97, 8.43], [1.44, 2.47, 8.57], [2.87, 4.97, 8.43], [2.83, 3.29, 10.88], [4.26, 0.82, 10.88], [0.06, 3.29, 10.88], [2.88, 0.01, 13.17], [-1.46, 2.52, 13.11], [5.77, 0.01, 13.16], [1.44, 2.5, 13.18], [1.44, 4.16, 14.32], [-0.02, 1.68, 14.33], [-1.45, 4.17, 14.33], [2.9, 1.68, 14.33], [-0.0, 3.34, 15.56], [4.33, 0.84, 15.56], [2.89, 3.34, 15.56], [1.44, 0.84, 15.56], [1.44, 2.51, 16.84], [-0.0, 0.0, 16.84], [-1.45, 2.51, 16.84], [2.89, 0.0, 16.84], [0.0, 1.67, 18.12], [1.44, 4.18, 18.12], [2.89, 1.67, 18.12], [-1.45, 4.18, 18.11], [-0.02, 5.02, 1.31], [-1.44, 7.49, 1.31], [-2.87, 5.02, 1.31], [0.0, 8.34, 3.69], [1.44, 5.85, 3.68], [-2.89, 8.34, 3.68], [-2.9, 6.68, 6.04], [-4.33, 9.18, 6.04], [0.0, 6.68, 6.04], [-2.85, 10.02, 8.43], [-1.43, 7.55, 8.43], [0.04, 10.04, 8.57], [0.02, 8.42, 10.88], [1.44, 5.77, 10.87], [-2.82, 8.39, 10.87], [0.0, 5.0, 13.16], [-4.32, 7.52, 13.11], [2.89, 5.0, 13.16], [-1.44, 7.52, 13.16], [-1.43, 9.19, 14.32], [-2.89, 6.68, 14.33], [-4.33, 9.18, 14.33], [0.0, 6.68, 14.33], [-2.88, 8.35, 15.56], [1.44, 5.84, 15.56], [0.0, 8.35, 15.56], [-1.45, 5.84, 15.55], [-1.44, 7.51, 16.84], [-2.89, 5.01, 16.84], [-4.33, 7.51, 16.84], [-0.0, 5.01, 16.84], [-2.89, 6.68, 18.11], [-1.45, 9.18, 18.12], [-0.0, 6.68, 18.11], [-4.34, 9.18, 18.11], [5.76, 5.02, 1.31], [4.33, 7.49, 1.31], [2.91, 5.02, 1.31], [5.78, 8.34, 3.68], [7.22, 5.85, 3.69], [2.88, 8.34, 3.69], [2.88, 6.68, 6.04], [1.44, 9.18, 6.07], [5.78, 6.68, 6.04], [2.85, 10.04, 8.57], [4.31, 7.55, 8.44], [5.74, 10.02, 8.44], [5.71, 8.38, 10.87], [7.3, 5.82, 10.88], [2.87, 8.42, 10.88], [5.79, 5.01, 13.16], [1.44, 7.5, 13.11], [8.68, 5.02, 13.17], [4.33, 7.52, 13.16], [4.32, 9.19, 14.32], [2.88, 6.68, 14.33], [1.44, 9.16, 14.33], [5.78, 6.68, 14.33], [2.89, 8.35, 15.56], [7.22, 5.84, 15.56], [5.77, 8.35, 15.56], [4.33, 5.84, 15.56], [4.33, 7.51, 16.84], [2.89, 5.01, 16.84], [1.44, 7.51, 16.84], [5.78, 5.01, 16.84], [2.89, 6.68, 18.11], [4.33, 9.18, 18.12], [5.78, 6.68, 18.11], [1.44, 9.18, 18.12], [-1.44, 2.5, 1.29], [1.44, 0.84, 3.69], [1.44, 4.17, 6.08], [-1.48, 2.53, 8.41], [-4.33, 7.51, 1.29], [-1.45, 5.84, 3.67], [-1.44, 9.19, 6.08], [-4.3, 7.53, 8.41], [-1.45, 5.84, 10.69], [1.45, 7.51, 1.29], [4.33, 5.84, 3.67], [4.32, 9.19, 6.08], [1.44, 7.48, 8.41], [4.33, 5.84, 10.69]], "top_of_the_easiest_route_A": [[0.05, 1.64, 22.81], [-1.45, 4.23, 22.81], [2.84, 1.64, 22.81], [1.44, 0.84, 19.34], [2.9, 3.34, 19.35], [4.33, 0.85, 19.35], [-0.01, 3.34, 19.35], [0.01, 0.01, 20.51], [1.44, 2.5, 20.51], [2.88, 0.01, 20.51], [-1.45, 2.51, 20.58], [-2.84, 6.65, 22.81], [-4.34, 9.23, 22.81], [-0.05, 6.65, 22.81], [-1.45, 5.84, 19.34], [0.01, 8.34, 19.35], [1.44, 5.85, 19.35], [-2.9, 8.34, 19.35], [-2.88, 5.01, 20.51], [-1.45, 7.5, 20.51], [-0.01, 5.01, 20.51], [-4.34, 7.51, 20.58], [2.94, 6.65, 22.81], [1.44, 9.23, 22.81], [5.73, 6.65, 22.81], [4.33, 5.84, 19.34], [5.79, 8.34, 19.35], [7.22, 5.85, 19.35], [2.88, 8.34, 19.35], [2.9, 5.01, 20.51], [4.33, 7.5, 20.51], [5.77, 5.01, 20.51], [1.44, 7.51, 20.58], [1.44, 4.17, 23.0], [-1.45, 9.18, 23.0], [4.33, 9.18, 23.0], [2.89, 0.02, 1.31], [1.46, 2.5, 1.31], [0.04, 0.02, 1.3], [2.92, 3.36, 3.69], [4.36, 0.87, 3.68], [0.03, 3.36, 3.68], [0.04, 1.7, 6.05], [-1.4, 4.19, 6.02], [2.93, 1.72, 6.09], [0.06, 4.99, 8.46], [1.49, 2.52, 8.54], [3.55, 5.41, 9.7], [2.84, 3.2, 10.91], [4.28, 0.78, 10.86], [0.01, 3.34, 10.89], [2.87, 0.01, 13.16], [-1.44, 2.51, 13.14], [5.73, -0.02, 13.13], [1.44, 2.5, 13.15], [1.45, 4.18, 14.31], [-0.01, 1.67, 14.33], [-1.46, 4.17, 14.34], [2.89, 1.67, 14.33], [-0.0, 3.34, 15.56], [4.32, 0.84, 15.56], [2.89, 3.35, 15.54], [1.44, 0.84, 15.56], [1.44, 2.51, 16.84], [-0.0, 0.0, 16.84], [-1.45, 2.51, 16.84], [2.88, 0.0, 16.84], [-0.0, 1.67, 18.12], [1.44, 4.17, 18.12], [2.88, 1.67, 18.11], [-1.45, 4.18, 18.12], [0.0, 5.03, 1.31], [-1.43, 7.5, 1.31], [-2.86, 5.03, 1.3], [0.04, 8.36, 3.68], [1.48, 5.86, 3.68], [-2.87, 8.36, 3.69], [-2.86, 6.72, 6.04], [-4.29, 9.22, 6.06], [0.05, 6.69, 6.03], [-2.78, 10.07, 8.49], [-1.43, 7.58, 8.44], [0.08, 10.04, 8.54], [-0.05, 8.36, 10.88], [1.29, 5.83, 10.93], [-2.91, 8.48, 10.87], [-0.02, 4.99, 13.17], [-4.32, 7.5, 13.12], [2.89, 5.02, 13.09], [-1.46, 7.51, 13.16], [-1.46, 9.19, 14.32], [-2.9, 6.67, 14.33], [-4.34, 9.17, 14.31], [-0.02, 6.67, 14.34], [-2.9, 8.35, 15.55], [1.44, 5.83, 15.56], [-0.02, 8.35, 15.57], [-1.46, 5.84, 15.56], [-1.45, 7.51, 16.84], [-2.9, 5.0, 16.84], [-4.34, 7.51, 16.84], [-0.0, 5.0, 16.84], [-2.89, 6.68, 18.12], [-1.45, 9.18, 18.12], [-0.01, 6.68, 18.12], [-4.34, 9.18, 18.12], [5.78, 5.03, 1.31], [4.35, 7.5, 1.31], [2.92, 5.03, 1.3], [5.82, 8.36, 3.67], [7.26, 5.86, 3.68], [2.91, 8.36, 3.68], [2.94, 6.69, 6.03], [1.49, 9.2, 6.06], [5.84, 6.7, 6.04], [2.9, 10.05, 8.49], [4.42, 7.56, 8.42], [5.77, 10.03, 8.41], [5.77, 8.27, 10.86], [7.2, 5.84, 10.88], [1.43, 0.8, 10.92], [5.78, 5.03, 13.16], [1.4, 7.49, 13.17], [8.68, 5.0, 13.14], [4.33, 7.5, 13.19], [4.32, 9.17, 14.34], [2.87, 6.67, 14.34], [1.43, 9.17, 14.34], [5.78, 6.68, 14.33], [2.88, 8.34, 15.56], [7.22, 5.84, 15.56], [5.77, 8.34, 15.56], [4.33, 5.84, 15.55], [4.33, 7.51, 16.84], [2.89, 5.01, 16.83], [1.43, 7.51, 16.84], [5.78, 5.01, 16.84], [2.89, 6.68, 18.12], [4.33, 9.18, 18.12], [5.78, 6.68, 18.12], [1.44, 9.18, 18.12], [-1.43, 2.52, 1.28], [1.48, 0.86, 3.69], [1.49, 4.2, 6.09], [-1.38, 2.57, 8.37], [-4.32, 7.52, 1.28], [-1.41, 5.86, 3.66], [-1.39, 9.21, 6.08], [-4.28, 7.59, 8.42], [-1.51, 5.87, 10.68], [1.46, 7.52, 1.28], [4.37, 5.86, 3.67], [4.37, 9.21, 6.04], [1.45, 7.46, 8.36], [2.9, 8.2, 10.8]]}, "run_times": ["search for forms and paths on the learned potential PET-MAD (155 atoms): 3,153 s on 16 vCPUs (Intel Xeon).", "r²SCAN relaxations of forms, paths and saddles in the DFT code, 29 runs (107 to 155 atoms): 121 to 1,282 s each on 8 vCPUs (AMD EPYC, Intel Xeon).", "search for forms and paths on the learned potential PET-MAD, 8 runs (107 to 155 atoms): 3 to 816 s each on 8 vCPUs (AMD EPYC, Intel Xeon).", "r²SCAN single point, with a search for lower electronic states, in the DFT code, 17 runs (155 atoms): 514 to 2,793 s each on 16 vCPUs (AMD EPYC, Intel Xeon).", "PBEsol stresses of the perfect crystal, for its lattice, in the DFT code (4 atoms): 5 s on 16 vCPUs (AMD EPYC).", "PBEsol single point, with a search for lower electronic states, in the DFT code, 2 runs (155 atoms): 549 to 689 s each on 16 vCPUs (Intel Xeon).", "RPBE stresses of the perfect crystal, for its lattice, in the DFT code (4 atoms): 5 s on 16 vCPUs (AMD EPYC).", "RPBE single point, with a search for lower electronic states, in the DFT code, 2 runs (155 atoms): 308 to 591 s each on 16 vCPUs (AMD EPYC, Intel Xeon).", "r²SCAN single point, with a search for lower electronic states, in the DFT code (156 atoms): 36 s on one H200.", "PBEsol single point, with a search for lower electronic states, in the DFT code (156 atoms): 19 s on one H200.", "RPBE single point, with a search for lower electronic states, in the DFT code (156 atoms): 25 s on one H200.", "r²SCAN single point, with a search for lower electronic states, in the DFT code, 13 runs (107 to 108 atoms): 325 to 513 s each on 8 vCPUs (AMD EPYC, Intel Xeon).", "PBEsol single point, with a search for lower electronic states, in the DFT code, 3 runs (107 to 108 atoms): 115 to 128 s each on 8 vCPUs (AMD EPYC).", "RPBE single point, with a search for lower electronic states, in the DFT code, 3 runs (107 to 108 atoms): 98 to 244 s each on 8 vCPUs (AMD EPYC)."]}